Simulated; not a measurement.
{"film": "amorphous In–Zn oxide (In:Zn = 1:5)", "defect": "one added F", "method": "Plane-wave PAW DFT in our DFT code, at the one k-point (¼, ¼, ¼) and at the film's own fixed lattice. r²SCAN found the structures, with the middle of a smooth cutoff at 330 eV in the searches and then at 540 eV. HSE06, DD-PBE0 and HISS are single points at those structures, at 510 eV. DD-PBE0 has 1/ε∞ = 0.253 of exact exchange, by the film's calculated ε∞, and HISS is a double range-separated hybrid. An even number of electrons was relaxed without spin, and then tested for a lower magnetic state in r²SCAN, but not in the hybrids. \"HSE06, relaxed\" is no single point, but has each structure converged again in HSE06. At each charge DFT relaxed starting structures about the site. Where a first round of those gave a form of the wanted sort, with an even number of electrons, a learned potential proposed more. The lowest form of that sort was taken, which needn't be the lowest in the cell. Where hops were searched, it then settled, step by step, into any lower minimum that it reaches with its charge kept, either over less than 0.2 eV or, if that minimum is no hop away, by a way no higher than its lowest hop. The film wasn't annealed about it. Only the ion F⁻ was searched, between the film's atoms or in the place of an O that it pushes out. The first starts lay within about 3.5 Å of the chosen O, and were followed wherever they relaxed to. A hop moves the defect by over 1.5 Å, or changes which anions are bonded to each other. It keeps its charge all the way, and in r²SCAN has a barrier back of at least 0.15 eV. Ways on which the charge leaves for a band weren't aimed at, and don't count. A move of under 2.5 Å counts only if the ion both loses a metal and gains one. Changing places with an O was hardly searched. A hop may only cross the void that it's in, and leaving that can take several times as much, so the lowest doesn't show how mobile it is. A hop's barrier is r²SCAN's highest saddle over the start, with no zero-point energy or correction for images. Where it has several, those within 0.1 eV of that one were tested too, and some lower ones, as where its prefactor is large. Its rate adds the waiting time over any of them that lengthens the wait by a quarter or more in some method. An untested one may still be the slowest. A rate is along that one way, and counts no time in any minimum but the start. A hop's end may fall further. A single hop may be undone, so these aren't the activation energies of diffusion. Rates are from harmonic transition-state theory with quantum modes and no thermal expansion, times Skodje and Truhlar's tunnelling factor for a parabolic barrier. A prefactor is one saddle's rate divided by exp(−barrier/kT), so it includes the zero-point energy, which the barrier leaves out. Every method's rate has r²SCAN's prefactor, in which any other mode within 15 cm⁻¹ of zero counts as 15. A hop is a site's lowest of its sort in r²SCAN, even where the defect would sooner ionise. A site has no value where none of that sort was converged, and may have none where its search suggests a lower one, so those that have one needn't be typical. Nor has it one in a method in which the hop is shallow, with a filled level at its start or a counted saddle over the conduction edge or within 0.3 eV of it. Of a site's hops that end with the same sort of bonds among anions, only the lowest counts, and none does where a lower way was left unjoined. Two sites that lead to one form and hop count once. Each quantity is over the sites that have it in all the methods shown, if there are at least four, and a method that lacks over a fifth of its sites isn't shown. Any groups are by the metals about the defect's anion at the start.", "film's_making": "The film is modelled by 6 cubic, periodic and stoichiometric cells of 150 atoms, with no surface and no hydrogen of their own. A learned potential cooled each from a melt, at 30 K/ps from 1,900 to 700 K, at no pressure. Most compositions were cooled more slowly, but those like this one then tend to crystallise. 2 more of this film's cells were dropped for beginning to crystallise. r²SCAN relaxed the cells to zero pressure, though a cube keeps a shear stress of about 1 GPa, and aged them: it put a vacancy (neutral, and +2) or a proton at each O, or a hydride beside each metal atom, relaxed, undid that and relaxed again, and kept any form that was over 0.04 eV lower with no O–O or metal–metal bond. A wider search can still find lower ones. A sputtered or ALD film isn't made so, and its structure may differ.", "known_errors": {"hops": "At 14 sites of seven such defects in two compositions, r²SCAN's search was repeated with about twice the starts and paths. Two, of F and Cl in an O's place, found lower starts and hadn't ended. Of the others' 14 lowest barriers, eight stayed within 0.05 eV, and six fell, by 3 to 23%, so a lower hop is often missed. Converged again in cells four times as large, in r²SCAN at the lower cutoff, 13 barriers moved by 0.06 eV (root mean square; 4% of their mean), and one of them by about 20%. Another, which moves 26 atoms, didn't converge there. At the same structures, 94 r²SCAN barriers, none of them O₂'s, differed in VASP by 0.05 eV (root mean square; 4% of their mean), and the oxide ion's by 9%. Against the RPA at the same structures, 131 barriers of F, Cl, N₂ and the oxide ion differed by 8% in r²SCAN, 4% in HSE06, 5% in DD-PBE0 and 14% in HISS (root mean squares, over their mean of 1.3 eV). These defects' prefactors weren't tested, and nor was the harmonic approximation."}, "lab_check": {"hops": "We know of no measured barrier or rate that is surely this defect's, so these values are unchecked."}, "density_g/cm³": 5.92, "sites": "12 in 6 cells, each an O that was chosen at random, apart from its cell's others", "sites_at_which_a_hop_was_found,_by_charge": {"−1": 12}, "the barrier of the lowest hop found at charge −1 (F moves to another place), in eV": {"sites": 10, "mean": {"r²SCAN": 0.93, "HSE06": 0.97, "DD-PBE0": 0.98, "HISS": 1.05, "HSE06, relaxed": 0.97}, "standard_deviation": {"r²SCAN": 0.43, "HSE06": 0.43, "DD-PBE0": 0.43, "HISS": 0.47, "HSE06, relaxed": 0.43}, "least": {"r²SCAN": 0.33, "HSE06": 0.33, "DD-PBE0": 0.33, "HISS": 0.36, "HSE06, relaxed": 0.34}, "most": {"r²SCAN": 1.69, "HSE06": 1.75, "DD-PBE0": 1.75, "HISS": 1.85, "HSE06, relaxed": 1.75}}, "log10 of the rate per second of the lowest hop found at charge −1 (F moves to another place), at 100 °C": {"sites": 10, "mean": {"r²SCAN": 0.9, "HSE06": 0.3, "DD-PBE0": 0.3, "HISS": -0.8, "HSE06, relaxed": 0.3}, "standard_deviation": {"r²SCAN": 5.8, "HSE06": 5.8, "DD-PBE0": 5.8, "HISS": 6.2, "HSE06, relaxed": 5.8}}, "log10 of the rate per second of the lowest hop found at charge −1 (F moves to another place), at 250 °C": {"sites": 10, "mean": {"r²SCAN": 4.4, "HSE06": 4.1, "DD-PBE0": 4.0, "HISS": 3.3, "HSE06, relaxed": 4.1}, "standard_deviation": {"r²SCAN": 4.2, "HSE06": 4.2, "DD-PBE0": 4.2, "HISS": 4.4, "HSE06, relaxed": 4.2}}, "log10 of the rate per second of the lowest hop found at charge −1 (F moves to another place), at 400 °C": {"sites": 10, "mean": {"r²SCAN": 6.4, "HSE06": 6.1, "DD-PBE0": 6.1, "HISS": 5.5, "HSE06, relaxed": 6.1}, "standard_deviation": {"r²SCAN": 3.3, "HSE06": 3.2, "DD-PBE0": 3.2, "HISS": 3.4, "HSE06, relaxed": 3.3}}}